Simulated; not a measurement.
{"series": "Adsorption of RuO4 on monoclinic HfO₂(001)", "what_changes": "how the surface is ended", "about": "These values are gathered from the members' own records, and the series may have further members that aren't given here. A pair of members is compared in the methods that have both. The methods disagree on it if two put it in opposite orders, each by more than any stated margin, and it's otherwise too close to tell if one is within that margin. Signs are counted likewise. A percentage is null where the mean size is within the margin. Agreement between methods doesn't show that they're right.", "quantities": [{"quantity": "adsorption energy, in eV", "methods_and_checks": ["Plane-wave PAW DFT, with one adsorbate in a periodic slab's cell. A learned potential proposed the poses, r²SCAN+rVV10 relaxed the best, and the other functionals took its lowest structure, which they relaxed again on metals and left as it was elsewhere, so another form may be lower in them. Each value is for the lowest structure found in which the adsorbate stays whole, counted from the clean slab and the free adsorbate, and is negative for binding. A member that reacted in every start, or in effect in its lowest structure, is missing. Reactions weren't searched for and no barrier was calculated, so a member with no remark on a lower product may be only metastable too. Members can also differ in their cell, as each one's coverage shows, and unlike surfaces in their slab's thickness and in how fully they're ended."], "members": [{"member": "bare monoclinic HfO₂(001)", "note": "0.9 per nm²; O bonded to the surface's Hf at 2.14 Å, with 1 Hf–O bond of the slab opened; counted from a metastable form of the clean slab; its class is unchecked against measurements", "r²SCAN+rVV10": -3.09, "rev-vdW-DF2": -2.2, "RPBE-D3": -1.23, "HSE06-D3": -3.58, "ωB97M-V": -4.13}, {"member": "fluorinated monoclinic HfO₂(001), with 7.6 bridging F per nm²", "note": "0.9 per nm²; O bonded to the surface's Hf at 2.30 Å; counted from a metastable form of the clean slab; its class is unchecked against measurements", "r²SCAN+rVV10": -0.85, "rev-vdW-DF2": -0.61, "RPBE-D3": -0.61, "HSE06-D3": -0.82, "ωB97M-V": -0.79}, {"member": "aminated monoclinic HfO₂(001), with 3.8 bridging NH₂ and 3.8 bridging OH per nm²", "note": "0.9 per nm²; O bonded to the surface's Hf at 2.21 Å, hydrogen-bonded, with 1 Hf–N bond of the slab opened; counted from a metastable form of the clean slab; its class is unchecked against measurements", "r²SCAN+rVV10": -0.94, "rev-vdW-DF2": -0.68, "RPBE-D3": -0.32, "HSE06-D3": -0.57, "ωB97M-V": -0.54}, {"member": "hydroxylated monoclinic HfO₂(001), with 7.6 bridging OH per nm²", "note": "0.9 per nm²; O bonded to the surface's Hf at 2.38 Å, hydrogen-bonded; its class is unchecked against measurements", "r²SCAN+rVV10": -0.76, "rev-vdW-DF2": -0.51, "RPBE-D3": -0.41, "HSE06-D3": -0.69, "ωB97M-V": -0.62}], "agreement": {"margin": 0.05, "all methods": {"on_each_member's_sign": {"agree": 4, "disagree": 0}, "on_each_pair's_order": {"agree": 4, "disagree": 2}}, "rev-vdW-DF2 against r²SCAN+rVV10": {"on_each_member's_sign": {"agree": 4, "disagree": 0}, "on_each_pair's_order": {"agree": 6, "disagree": 0}, "mean_difference": 0.41, "mean_absolute_difference_as_percent_of_the_mean_size": 29.1, "mean_absolute_difference_in_changes_between_members_as_percent_of_their_mean_size": 27.7}, "RPBE-D3 against r²SCAN+rVV10": {"on_each_member's_sign": {"agree": 4, "disagree": 0}, "on_each_pair's_order": {"agree": 4, "disagree": 2}, "mean_difference": 0.767, "mean_absolute_difference_as_percent_of_the_mean_size": 54.4, "mean_absolute_difference_in_changes_between_members_as_percent_of_their_mean_size": 72.5}, "HSE06-D3 against r²SCAN+rVV10": {"on_each_member's_sign": {"agree": 4, "disagree": 0}, "on_each_pair's_order": {"agree": 4, "disagree": 2}, "mean_difference": -0.005, "mean_absolute_difference_as_percent_of_the_mean_size": 17.0, "mean_absolute_difference_in_changes_between_members_as_percent_of_their_mean_size": 37.0}, "ωB97M-V against r²SCAN+rVV10": {"on_each_member's_sign": {"agree": 4, "disagree": 0}, "on_each_pair's_order": {"agree": 4, "disagree": 2}, "mean_difference": -0.11, "mean_absolute_difference_as_percent_of_the_mean_size": 29.1, "mean_absolute_difference_in_changes_between_members_as_percent_of_their_mean_size": 62.1}}}]}